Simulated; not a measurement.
{"formula": "Gd2(CN2)3", "space_group": "R-3c", "property": "orbital make-up of the electronic states", "method": {"name": "r²SCAN, with Löwdin's projections of the states", "program": "our DFT code", "known_error": "In our tests on 61 crystals, our DFT code and VASP agreed within 0.05 eV on a centre and 1 point on a share nine times in ten, but another choice of orbitals often changes a share by 10 to 60% of itself, and typically moves a centre by 0.1 eV, or by 0.3 for an early metal's d and 0.7 for a metal's p."}, "notes": ["Our DFT code projects the states on free atoms' orbitals, made orthogonal by Löwdin's method, and our own script averages over energy, so counts and shares are approximate.", "A shell's centre is the mean energy of the middle 80% of its filled states, over all its element's atoms, and its marks are the means around their 10% and 90% points. Its count includes its share of the bonds, so a formally empty shell has one too.", "What a shell has below the lowest energy that is counted, as in the 2s bands of N, O and F, is left out, so its count can be short.", "r²SCAN puts Gd's filled 4f states about 3 eV too high, and its empty ones too low.", "Energies are from the valence-band top, and states are counted down to −12 eV. A shell may have gaps between its marks, so its centre is a mean and needn't be a level. Weight in a distant band can pull a mark far out, and the centre too.", "The shares of the highest filled and the lowest empty state are means over any states that are degenerate with them. Those within 0.3 eV can differ, since a flatter band nearby can outweigh that state.", "The rest of the states lies in shells that aren't named, such as most elements' outer s, or in no orbital, as between the atoms. Most metals' empty p shells aren't projected on, so their neighbours' counts and shares take in part of that weight.", "The d shell of Gd is wide enough to take in part of the neighbours' states, so its weight in the filled states can be too high.", "These states are calculated without spin–orbit coupling, which would split Gd 4f.", "The remaining notes are on the crystal's structure and ground state.", "The gap in r²SCAN is typically 20 to 30% too narrow, by our tests.", "r²SCAN can choose the wrong magnetic order, or give one to a crystal that really has none."], "values": {"filled_shells": {"Gd 5d": {"electrons_per_atom": 1.3, "centre_eV": -3.44, "lower_mark_eV": -5.9, "upper_mark_eV": -0.5}, "Gd 4f": {"electrons_per_atom": 7.1, "centre_eV": -3.04, "lower_mark_eV": -3.4, "upper_mark_eV": -2.9}, "C 2p": {"electrons_per_atom": 1.9, "centre_eV": -4.36, "lower_mark_eV": -5.1, "upper_mark_eV": -3.7}, "N 2p": {"electrons_per_atom": 3.9, "centre_eV": -2.85, "lower_mark_eV": -5.6, "upper_mark_eV": -0.2}}, "shares_within_0.3_eV_of_the_valence_band_top_percent": {"N 2p": 91, "Gd 5d": 4, "Gd 4f": 3, "the rest": 2}, "shares_within_0.3_eV_of_the_conduction_band_bottom_percent": {"Gd 4f": 94, "Gd 5d": 3, "C 2p": 2, "N 2p": 1, "the rest": 1}, "shares_of_the_highest_filled_state_percent": {"N 2p": 92, "Gd 4f": 4, "Gd 5d": 1, "the rest": 2}, "shares_of_the_lowest_empty_state_percent": {"Gd 4f": 89, "Gd 5d": 6, "C 2p": 3, "N 2p": 1, "the rest": 1}}, "structure": {"cell": {"a": 6.569, "c": 29.904}, "sites": [["Gd", "12c", 0, 0, 0.1629], ["C", "18e", 0.2895, 0, 0.25], ["N", "36f", 0.0084, 0.4178, 0.9549]], "relaxed_in": "r²SCAN", "starting_structure": "a guess, made by putting other elements into another crystal's structure, and relaxing or resizing it with learned potentials"}, "ground_state": {"method": "r²SCAN", "program": "our DFT code", "energy_above_hull_meV_per_atom": 22, "magnetic_order": "antiferromagnetic"}, "notes_on_the_results": {"notes": ["The remaining notes are on the crystal's structure and ground state.", "The crystal lies 22 meV per atom above another structure of this formula, one built by analogy with a form of Sm₂C₃N₆, in space group C2/m."]}, "run_times": {"this_property": ["Our DFT code, r²SCAN single point with density of states (22 atoms, 5×5×5 k-mesh, 10×10×10 k-mesh for the density of states, spin-polarised): 1.7 min on 16 vCPUs (AMD EPYC)."]}}